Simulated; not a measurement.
{"formula": "Ca2GdSbO6", "space_group": "Pc", "property": "effective masses", "method": {"name": "r²SCAN without spin–orbit coupling or phonons, as the bare bands' conductivity masses, averaged over each edge's carriers at 300 K", "program": "The DFT code and BoltzTraP2 26.3.1", "known_error": "We have no test on magnets or on bands as narrow as its holes', whose masses depend strongly on the functional, and whose real carriers often hop as small polarons."}, "notes": ["A carrier's mass is the harmonic mean over directions.", "The distance to the next band is the least at one k-point, among the states within 0.1 eV of the edge.", "A density-of-states mass is that of one band with both spins which would hold as many carriers.", "The moments are held in their order, which a real crystal may have lost at 300 K. Another order, even of nearly the same energy, can halve or double a heavy mass.", "Coordinates of k are in the reciprocal axes of the conventional cell.", "The remaining notes are on the crystal's structure and ground state.", "The gap in r²SCAN is typically 20 to 30% too narrow, by our tests.", "r²SCAN can choose the wrong magnetic order, or give one to a crystal that really has none."], "caution": "Some of these results are doubtful; see the notes after them.", "values": {"electron_mass_mₑ": 1.4, "electron_masses_by_direction_mₑ": {"at 4° from the normal to the bc plane": 1.3, "along b": 1.4, "at 4° from c": 1.4}, "electron_density_of_states_mass_mₑ": 0.69, "effective_density_of_conduction_states_at_300_K_per_cm3": 1.4e+19, "conduction_bottom_at": "Γ", "distance_to_the_next_conduction_band_of_its_spin_eV": 0.11, "distance_to_the_conduction_bottom_of_the_other_spin_eV": 0.11, "hole_mass_mₑ": 5.4, "hole_masses_by_direction_mₑ": {"at 12° from the normal to the ab plane": 3.8, "along b": 6.2, "at 12° from a": 7.7}, "hole_density_of_states_mass_mₑ": 6.9, "effective_density_of_valence_states_at_300_K_per_cm3": 4.6e+20, "valence_top_at": "zone-boundary point k = (0.5, 0, 0)", "distance_to_the_next_valence_band_of_its_spin_eV": 0.0, "distance_to_the_valence_top_of_the_other_spin_eV": 0.05}, "structure": {"cell": {"a": 5.568, "b": 5.854, "c": 9.786, "beta": 124.31}, "sites": [["Ca", "2a", 0, 0.1971, 0], ["Ca", "2a", 0.2308, 0.2448, 0.7473], ["Gd", "2a", 0.456, 0.3124, 0.4918], ["Sb", "2a", 0.7317, 0.2469, 0.2474], ["O", "2a", 0.0832, 0.0746, 0.3067], ["O", "2a", 0.3923, 0.4308, 0.1951], ["O", "2a", 0.4976, 0.0413, 0.674], ["O", "2a", 0.6207, 0.3114, 0.0187], ["O", "2a", 0.8273, 0.1899, 0.4752], ["O", "2a", 0.9871, 0.4754, 0.8236]], "relaxed_in": "r²SCAN", "starting_structure": "a guess, made by putting other elements into another crystal's structure, and relaxing or resizing it with learned potentials"}, "ground_state": {"method": "r²SCAN", "program": "dft", "energy_above_hull_meV_per_atom": 0, "magnetic_order": "ferromagnetic", "kind_of_order_is_decided_in_this_method": false}, "notes_on_the_results": {"notes": ["HSE06 puts the conduction bottom in the other spin, so the electrons' masses may differ from these.", "The remaining notes are on the crystal's structure and ground state.", "The magnetic order is undecided, since the lowest states are too close to rank with confidence.", "The gap depends on the order: in r²SCAN and on the same k-points, another state, with opposed spins and no net moment, has a gap that is 0.06 eV wider."]}, "run_times": {"this_property": ["r²SCAN single point with band energies, 5 runs (20 atoms, 150 k-points, spin-polarised): from 70 s (bands at 157 k-points) to 2.2 min (bands at 320 k-points) on 16 vCPUs (Intel Xeon), summing to 8.4 min.", "BoltzTraP2, band interpolation and Boltzmann transport (20 atoms, 28 bands, 476 irreducible k-points): 10 s on 4 vCPUs (AMD EPYC).", "Together these used 2.2 vCPU-hours."]}}